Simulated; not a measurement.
{"film": "amorphous Sn–Zn oxide (Sn:Zn = 1:2)", "defect": "an oxygen vacancy", "series": "Oxygen vacancies in amorphous Sn–Zn oxide (Sn:Zn = 1:2), from site to site", "method": "Plane-wave PAW DFT in our DFT code, at the one k-point (¼, ¼, ¼) and at the film's own fixed lattice. r²SCAN found the structures, with the middle of a smooth cutoff at 330 eV in the searches and then at 540 eV. HSE06, DD-PBE0 and HISS are single points at those structures, at 510 eV. DD-PBE0 has 1/ε∞ = 0.269 of exact exchange, by the film's calculated ε∞, and HISS is a double range-separated hybrid. An even number of electrons was relaxed without spin, and then tested for a lower magnetic state in r²SCAN, but in the hybrids only at saddles with a narrow gap. \"HSE06, relaxed\" is no single point, but has each structure converged again in HSE06. At each charge DFT relaxed starting structures about the site, and for a full shell that stayed there a learned potential proposed more. The lowest form at the site was taken, which needn't be the lowest in the cell. Where hops were searched, it then settled, step by step, into any lower minimum that it reaches with its electrons kept, either over less than 0.2 eV or, if that minimum is no hop away, by a way no higher than its lowest hop. Values are for the settled form unless they say otherwise. A vacancy lies at that O site of the perfect film which is left over when all O are matched to those by the least movement, so it can move while trapped electrons stay on some of the same metals. An ionised one often settles at another site, and its main level then includes that move. Annealing, which wasn't done, would let an ionised one find lower sites and the glass close up further about it, and so raise its levels. Where no other start held two electrons, some moved metals or an O by 1 to 3 Å to make room for them, and how fast such a form arises is unknown. A hop moves an O or H by over 1.5 Å to another site, or changes what an H is bonded to. It keeps any trapped electrons at every minimum and saddle on its way, and in r²SCAN has a barrier back of at least 0.15 eV. Its barrier is r²SCAN's highest saddle over the start, with no zero-point energy or correction for images. Where it has several, those within 0.1 eV of that one were tested too, and some lower ones, as where its prefactor is large. Its rate adds the waiting time over any of them that lengthens the wait by a quarter or more in some method. An untested one may still be the slowest. A rate is along that one way, and counts no time in any minimum but the start. A hop's end may fall further. A single hop may be undone, so these aren't the activation energies of diffusion. Climbing-image nudged elastic bands (NEBs) ran towards the likeliest neighbouring minima. A saddle was sought at each hump, and any that converged was relaxed down both sides, until saddles, or NEBs with no hump, joined the two ends, or a few rounds had run. The lowest hops found are given, with each sort of end in turn. Rates are from harmonic transition-state theory with quantum modes and no thermal expansion, times Skodje and Truhlar's tunnelling factor for a parabolic barrier. A prefactor is one saddle's rate divided by exp(−barrier/kT), so it includes the zero-point energy, which the barrier leaves out. Every method's rate has r²SCAN's prefactor, in which any other mode within 15 cm⁻¹ of zero counts as 15. The modes are the whole cell's, at the lower cutoff. Structures and charges are r²SCAN's. A metal counts as bonded to O and to H within 2.6 and 2.35 Å for Sn and 2.5 and 2.25 Å for Zn. A bond to O is broken or made if it passes that by 0.15 Å on both sides. Coordinates are in Å from the O, the vacant site, the H or the middle of two H.", "film's_making": "The film is modelled by 6 cubic and periodic cells of 154 atoms, with no surface and no hydrogen of their own. They're fully oxidised (Sn at +4, Zn at +2), so no cation dopes them, and they have no carriers. A learned potential cooled each from a melt, at 30 K/ps from 1,900 to 700 K, at no pressure. Its cations began mixed at random, and cells so small can't show whether they would separate. 1 more of this film's cells was dropped for beginning to crystallise. r²SCAN relaxed the cells to zero pressure, though a cube keeps a shear stress, mostly of 1 to 2 GPa, and aged them: it put a vacancy (neutral, and +2) or a proton at each O, or a hydride beside each metal atom, relaxed, undid that and relaxed again, and kept forms that were over 0.04 eV lower with no O–O or metal–metal bond. A wider search can still find lower ones. A sputtered or ALD film isn't made so, and its structure may differ.", "known_errors": "A random sample of defects was repeated, across some tens of amorphous oxides of In or Sn with various other cations. At the same structures, 55 r²SCAN barriers differed in VASP by 0.04 eV (root mean square; 5% of their mean). Against the RPA at the same structures, 227 barriers differed by 14% of their mean in r²SCAN, 8% in HSE06, 7% in DD-PBE0 and 18% in HISS (root mean squares). On average r²SCAN's were 7% lower, and HISS's 7% higher. The following tests are of the same methods in amorphous In–Ga–Zn oxides, and not in this film. At 34 sites r²SCAN's search was repeated with twice the effort and another seed. Of their 50 lowest barriers, 37 stayed within 0.05 eV. The rest moved by a median of 24%, and three several-fold, mostly as the defect began in another form. At the full cutoff and with opposite finite differences, 12 hops' r²SCAN prefactors moved by 0.08 of a decade (root mean square; 20%), but the harmonic approximation itself wasn't tested. Converged again in cells eight times as large, in r²SCAN at the lower cutoff, 61 barriers moved by 0.10 eV (root mean square; 12% of their mean), and most where the defect rearranges the film widely. Nine more had saddles whose filled level lay over r²SCAN's conduction edge or within 0.3 eV of it, and at least four of those ionised. Even with their electrons kept at the defect, the nine fell by 25% on average (17% in HSE06 at those structures), and two by over 75%. ", "lab_check": "Nothing that this method gives for defects in this film has been checked against measurements. Against six measured amorphous oxides with Sn or Mg, HSE06's gaps were on average 31% too narrow, and HISS's and DD-PBE0's 12 and 15% off (root mean squares). What follows is of the same method in oxides of In, Ga and Zn alone. We found no measured barrier or rate that is known to be this defect's, so these values are unchecked. Models of films' anneals and transistors' drift that were built on like calculations have missed their tests against measurements.", "cell": {"atoms": "Sn22 Zn44 O88", "side_Å": 12.36, "film's_density_g/cm³": 5.98}, "site": "cell 1, site 117 (Sn2Zn2), an O that was chosen at random, apart from its cell's others", "charges": [{"charge": "+2", "start": {"vacant_O_site_in_the_perfect_film": {"its_metals_(and_how_many_O_each_has)": "Sn at 1.98 Å (6 O), Zn at 2.01 Å (5 O), Sn at 2.10 Å (6 O), Zn at 2.13 Å (5 O)", "Bader_charge_e": -1.3, "electron's_potential_energy_over_the_mean_at_O_eV": -0.04}}, "search": "12 relaxations at neighbouring places, 28 NEBs and 20 saddles", "hops": [{"hop": "the vacancy moves", "saddles_on_the_way": 1, "film's_change": {"furthest_move": "O by 2.78 Å", "move_over_0.5_Å": "13 O, 9 Zn and 3 Sn", "bonds_broken": "4 Sn–O and 14 Zn–O", "bonds_made": "4 Sn–O and 16 Zn–O"}, "saddle": {"its_unstable_mode_moves_most": "O", "moving_O's_metals": "Sn at 1.93 Å (6 O), Sn at 1.94 Å (5 O)", "imaginary_wavenumber_cm⁻¹": 118}, "end": {"metals_about_the_emptied_site": "Sn3Zn"}, "end_over_the_start_eV": {"r²SCAN": 1.08, "HSE06": 1.2, "DD-PBE0": 1.24, "HISS": 1.6, "HSE06, relaxed": 1.2}, "barrier's_range_across_methods": {"eV": 0.61, "percent_of_their_mean": 34}, "zero-point_change_eV": -0.12, "rates": {"100 °C": {"prefactor_THz": 190.0, "log10_of_the_rate_per_second": {"r²SCAN": -7.5, "HSE06": -9.2, "DD-PBE0": -9.9, "HISS": -15.8, "HSE06, relaxed": -9.2}, "range_in_decades": 8.3}, "250 °C": {"prefactor_THz": 120.0, "log10_of_the_rate_per_second": {"r²SCAN": -1.5, "HSE06": -2.7, "DD-PBE0": -3.2, "HISS": -7.4, "HSE06, relaxed": -2.7}, "range_in_decades": 5.9}, "400 °C": {"prefactor_THz": 95.0, "log10_of_the_rate_per_second": {"r²SCAN": 1.9, "HSE06": 1.0, "DD-PBE0": 0.6, "HISS": -2.7, "HSE06, relaxed": 1.0}, "range_in_decades": 4.6}}}, {"hop": "the vacancy moves", "saddles_on_the_way": 1, "film's_change": {"furthest_move": "O by 2.61 Å", "move_over_0.5_Å": "10 O, 7 Zn and 2 Sn", "bonds_broken": "5 Sn–O and 11 Zn–O", "bonds_made": "4 Sn–O and 11 Zn–O"}, "saddle": {"its_unstable_mode_moves_most": "O", "moving_O's_metals": "Zn at 1.89 Å (5 O), Sn at 2.02 Å (6 O), Zn at 2.28 Å (5 O)", "imaginary_wavenumber_cm⁻¹": 112}, "end": {"metals_about_the_emptied_site": "SnZn2"}, "end_over_the_start_eV": {"r²SCAN": 1.38, "HSE06": 1.52, "DD-PBE0": 1.57, "HISS": 1.91, "HSE06, relaxed": 1.53}, "barrier_eV": {"HSE06": 1.87, "DD-PBE0": 1.92, "HISS": 2.29, "HSE06, relaxed": 1.87}, "barrier's_range_across_methods": {"eV": 0.6, "percent_of_their_mean": 31}, "zero-point_change_eV": -0.12, "rates": {"100 °C": {"prefactor_THz": 2600.0, "log10_of_the_rate_per_second": {"r²SCAN": -7.4, "HSE06": -9.8, "DD-PBE0": -10.5, "HISS": -15.5, "HSE06, relaxed": -9.8}, "range_in_decades": 8.1}, "250 °C": {"prefactor_THz": 1700.0, "log10_of_the_rate_per_second": {"r²SCAN": -1.1, "HSE06": -2.8, "DD-PBE0": -3.2, "HISS": -6.8, "HSE06, relaxed": -2.8}, "range_in_decades": 5.8}, "400 °C": {"prefactor_THz": 1400.0, "log10_of_the_rate_per_second": {"r²SCAN": 2.5, "HSE06": 1.2, "DD-PBE0": 0.8, "HISS": -2.0, "HSE06, relaxed": 1.1}, "range_in_decades": 4.5}}, "notes": ["Its prefactor is unusually large, as the modes are much softer at the saddle. The harmonic rate may be too high."]}, {"hop": "the vacancy moves", "saddles_on_the_way": 2, "film's_change": {"furthest_move": "O by 3.00 Å", "move_over_0.5_Å": "13 O, 9 Zn and 2 Sn", "bonds_broken": "2 Sn–O and 13 Zn–O", "bonds_made": "4 Sn–O and 16 Zn–O"}, "saddle": {"its_unstable_mode_moves_most": "O", "moving_O's_metals": "Zn at 1.84 Å (4 O), Sn at 1.91 Å (5 O), Zn at 1.96 Å (5 O)", "imaginary_wavenumber_cm⁻¹": 96}, "end": {"metals_about_the_emptied_site": "SnZn3"}, "end_over_the_start_eV": {"r²SCAN": 0.74, "HSE06": 0.9, "DD-PBE0": 0.95, "HISS": 1.41, "HSE06, relaxed": 0.88}, "barrier_eV": {"HSE06": 1.98, "DD-PBE0": 2.02, "HISS": 2.36, "HSE06, relaxed": 1.97}, "barrier's_range_across_methods": {"eV": 0.5, "percent_of_their_mean": 24}, "zero-point_change_eV": -0.11, "rates": {"100 °C": {"prefactor_THz": 1800.0, "log10_of_the_rate_per_second": {"r²SCAN": -9.9, "HSE06": -11.5, "DD-PBE0": -12.0, "HISS": -16.6, "HSE06, relaxed": -11.3}, "range_in_decades": 6.7}, "250 °C": {"prefactor_THz": 1300.0, "log10_of_the_rate_per_second": {"r²SCAN": -2.8, "HSE06": -4.0, "DD-PBE0": -4.3, "HISS": -7.6, "HSE06, relaxed": -3.9}, "range_in_decades": 4.8}, "400 °C": {"prefactor_THz": 1100.0, "log10_of_the_rate_per_second": {"r²SCAN": 1.1, "HSE06": 0.2, "DD-PBE0": -0.1, "HISS": -2.6, "HSE06, relaxed": 0.3}, "range_in_decades": 3.7}}, "notes": ["Its prefactor is unusually large, as the modes are much softer at the saddle. The harmonic rate may be too high, or another of its saddles may limit it."]}]}, {"charge": "0", "start": {"vacant_O_site_in_the_perfect_film": {"its_metals_(and_how_many_O_each_has)": "Sn at 1.98 Å (6 O), Zn at 2.01 Å (5 O), Sn at 2.10 Å (6 O), Zn at 2.13 Å (5 O)", "Bader_charge_e": -1.3, "electron's_potential_energy_over_the_mean_at_O_eV": -0.04}, "trapped_electrons": {"of_the_highest_filled_level": "Sn with 4 O has 25% (and gains 0.93 e), Sn with 5 O has 6% (and gains 0.21 e)", "closest_of_those_metals": "Sn–Sn at 2.92 Å, against 3.21 in the perfect film"}}, "search": "13 relaxations at neighbouring places, 19 NEBs and 18 saddles", "ionising": "It can give electrons to the conduction band. In r²SCAN the lowest such way found has its top 0.97 eV over the start. That is only an upper bound, and has no rate, since the band lies well over its true edge at this k-point. That way is lower than any hop that was found at this charge, so in r²SCAN it would probably ionise first.", "hops": [{"hop": "the vacancy moves", "saddles_on_the_way": 1, "film's_change": {"furthest_move": "O by 2.92 Å", "move_over_0.5_Å": "2 O and 1 Zn", "bonds_broken": "3 Sn–O and 5 Zn–O", "bonds_made": "1 Sn–O and 4 Zn–O"}, "saddle": {"its_unstable_mode_moves_most": "O", "moving_O's_metals": "Sn at 1.96 Å (5 O), Sn at 1.97 Å (5 O), Zn at 2.06 Å (5 O)", "imaginary_wavenumber_cm⁻¹": 67}, "end": {"trapped_electrons": {"of_the_highest_filled_level": "Sn with 5 O has 23% (and gains 0.85 e), Sn with 5 O has 10% (and gains 0.32 e)", "closest_of_those_metals": "Sn–Sn at 3.18 Å, against 3.48 in the perfect film"}, "metals_about_the_emptied_site": "Sn3Zn"}, "end_over_the_start_eV": {"r²SCAN": 0.62, "HSE06": 0.67, "DD-PBE0": 0.68, "HISS": 0.72, "HSE06, relaxed": 0.67}, "barrier_eV": {"HSE06": 1.78, "DD-PBE0": 1.81, "HISS": 1.95, "HSE06, relaxed": 1.77}, "barrier's_range_across_methods": {"eV": 0.23, "percent_of_their_mean": 13}, "zero-point_change_eV": -0.04, "rates": {"100 °C": {"prefactor_THz": 310.0, "log10_of_the_rate_per_second": {"HSE06": -9.5, "DD-PBE0": -10.0, "HISS": -11.8, "HSE06, relaxed": -9.4}, "range_in_decades": 2.4}, "250 °C": {"prefactor_THz": 310.0, "log10_of_the_rate_per_second": {"HSE06": -2.7, "DD-PBE0": -3.0, "HISS": -4.3, "HSE06, relaxed": -2.5}, "range_in_decades": 1.7}, "400 °C": {"prefactor_THz": 300.0, "log10_of_the_rate_per_second": {"HSE06": 1.2, "DD-PBE0": 0.9, "HISS": -0.1, "HSE06, relaxed": 1.2}, "range_in_decades": 1.3}}, "notes": ["At the saddle, in r²SCAN, the highest filled level lies over the conduction edge or within 0.3 eV of it, so in a larger cell the band may take its electrons."]}], "notes": ["The search went on past any minimum in which its electrons stayed on the same two metals, or in the same lone pair of a Sn, Sb or Ge, and counted that as its own site."]}], "note_on_the_runs": "A run of rough relaxations has up to four, with the time of all and the steps of the longest.", "run_times": ["rough r²SCAN relaxations of a search, in our DFT code, 7 runs (153 atoms): 109 to 821 s each on 4 vCPUs (AMD EPYC, Intel Xeon).", "rough r²SCAN bands, with their saddles and descents, in our DFT code, 47 runs (153 atoms): 179 to 4,288 s each on 4 vCPUs (AMD EPYC, Intel Xeon).", "r²SCAN saddle search and single point, in our DFT code, 5 runs (153 atoms): 202 to 809 s each on 8 vCPUs (AMD EPYC, Intel Xeon).", "single points in HSE06, DD-PBE0, HISS, with the search for lower states, in our DFT code, 8 runs (153 atoms): 36 to 105 s each on one H100.", "HSE06 saddle search and single point, in our DFT code, 4 runs (153 atoms): 28 to 37 s each on one H100.", "r²SCAN relaxation and single point, in our DFT code, 4 runs (153 atoms): 288 to 620 s each on 8 vCPUs (Intel Xeon).", "HSE06 relaxation and single point, in our DFT code, 4 runs (153 atoms): 20 to 30 s each on one H100.", "the whole cell's rough r²SCAN force constants, by finite differences, in our DFT code, 6 runs (153 atoms): 141 to 183 s each on one H100."]}